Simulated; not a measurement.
{"material": "P3₁21 Te(10-10) on Fd-3m Ge(100)", "family": "junctions of semiconductors and insulators", "design": {"substrate": "Ge", "film": "Te", "fit": 1}, "method": "One abrupt interface between two stoichiometric slabs in vacuum, at 0 K, with the film strained to the substrate. Indices are on the axes of each space group's standard setting. Each crystal was relaxed beforehand in r²SCAN+rVV10 in VASP. The learned potential PET-MAD ranked its faces and endings, and with D3 chose the arrangement, and but for magnetic metals and some other magnets set the film's thinning and inner displacements and each slab's far face, which DFT holds as they are. r²SCAN+rVV10 in our DFT code (PAW, 480 eV, dipole correction) relaxed up to 6 Å on each side of the interface, and the same atoms of each slab alone, for up to three pairs of endings. The values are those of the pair with the highest work of separation less the cost of its two cuts, which is the potential's less what the bare slabs gain in DFT. Band edges are those of the unstrained bulk crystals in HSE06, plus any spin–orbit shift from r²SCAN in VASP, lined up by the atoms' potentials in each slab's middle, and followed to the interface along any field there.", "check_against_measurements": {"summary": "The valence offsets were compared with published measurements on 103 pairs, whatever face was measured, and the conduction offsets on 40, many of them derived from measured gaps. They were 0.91 and 0.93 eV off (root mean square). Half of the valence offsets were within 0.38 eV, but 19 missed by over 1 eV, and the worst by 3.9 eV. Sorted afterwards, those with a face that is said to be made neutral by a partly filled plane, or with a warning of a field, did no better than predicting no change, and those with a gap of over 6 eV were about 1.2 eV off. The work and the dipole are unchecked. About a fifth of the library was added after this comparison: most of its magnets, ordered alloys and semimetals, every crystal of over 24 atoms, and those with Pr, Nd or a noble gas.", "properties": {"valence offset": {"bar": "missed, with a mean error in a change of 0.92 eV, against a bar of 0.35 and 1.76 for predicting no change", "least_change_taken_as_resolved": "0.95 eV"}, "conduction offset": {"bar": "missed, with a mean error in a change of 0.70 eV, against a bar of 0.35 and 1.42 for predicting no change", "least_change_taken_as_resolved": "0.95 eV"}}}, "known_limit": "Our DFT code often warns that a k-mesh, which is shifted off Γ, lacks the crystal's symmetry. For 107 bulk crystals with that warning, the HSE06 gaps were within 0.1 eV of VASP's. Its effect on the slabs is untested.", "warnings": ["Nothing tests how far the two crystals would react in time, or whether this interface could be grown. Other faces, endings or oxygen contents can give very different values."], "caution": "Some of these results are doubtful; see the notes after them.", "substrate": {"formula": "Ge", "space_group": "Fd-3m", "lattice_lengths_A": [5.658, 5.658, 5.658], "face": "(100)", "cells_in_the_ending": 1, "outer_planes_before_relaxing": "Ge, Ge at 1.4 Å, Ge at 2.8 Å", "hse06_gap_eV": 0.67, "r2scan_rvv10_gap_without_spin_orbit_coupling_eV": 0.44, "spin_orbit_coupling_included": true, "bare_ionisation_energy_eV": 4.53, "bare_electron_affinity_eV": 3.86}, "film": {"formula": "Te", "space_group": "P3_121", "lattice_lengths_A": [4.467, 4.467, 5.95], "face": "(10-10)", "cells_in_the_ending": 1, "outer_planes_before_relaxing": "Te, Te at 1.0 Å, Te at 2.1 Å", "note": "The lattice lengths are the unstrained crystal's, and the bare levels the strained film's.", "hse06_gap_eV": 0.41, "r2scan_rvv10_gap_without_spin_orbit_coupling_eV": 0.34, "spin_orbit_coupling_included": true, "bare_ionisation_energy_eV": 4.56, "bare_electron_affinity_eV": 4.15}, "fit": "4 cells of Te(10-10) on 6 of Ge(100), with [0001] along [001], in 96.0 Å² and 180 atoms; the film is strained by −4.9% and −5.0% in the plane and +8.5% along its normal", "values": {"valence_offset_eV": -0.16, "conduction_offset_eV": -0.42, "work_of_separation_J_per_m2": 0.78, "shortest_distance_across_A": 2.61, "interface_dipole_eV": -0.14, "alignment": "staggered (type II), with the lower conduction edge in Te and the higher valence edge in Ge"}, "standard_errors": {}, "definitions": {"valence_offset_eV": "The film's valence edge less the substrate's.", "conduction_offset_eV": "The film's conduction edge less the substrate's.", "work_of_separation_J_per_m2": "The energy to part the interface into two relaxed slabs, with the film still strained.", "shortest_distance_across_A": "The shortest distance between an atom of the substrate and one of the film.", "interface_dipole_eV": "How far joining raises the film's levels against the substrate's, from where a common vacuum level puts them."}, "search": ["the learned potential PET-MAD, with D3's dispersion, relaxed 32 placings, and has a work of separation of 0.75 J/m² for this one", "Ge ends, before relaxing and in one cell of its face, in Ge, Ge at 1.4 Å, Ge at 2.8 Å", "Te ends, before relaxing and in one cell of its face, in Te, Te at 1.0 Å, Te at 2.1 Å", "the far face of Ge, away from the interface, is capped with hydrogen, which the count of atoms includes", "Te is chiral, and the search may have laid it in either hand"], "other_endings": [], "bonding": "shortest distance across 2.61 Å (Te–Ge, the film's atom first); contacts within 1.17 times their covalent radii and 0.7 Å of both atoms' shortest: Te–Ge 5.2 per nm² at 2.61–2.66 Å", "structure": {"cell_A": [[4.001, 4.001, 0.0], [-12.002, 12.002, 0.0], [0.0, 0.0, 61.44]], "symbols": "Ge Ge Ge Ge Ge Ge Ge Ge Ge Ge Ge Ge Ge Ge Ge Ge H H Ge Ge Ge Ge Ge Ge Ge Ge Ge Ge Ge Ge Ge Ge Ge Ge H H Ge Ge Ge Ge Ge Ge Ge Ge Ge Ge Ge Ge Ge Ge Ge Ge H H Ge Ge Ge Ge Ge Ge Ge Ge Ge Ge Ge Ge Ge Ge Ge Ge H H Ge Ge Ge Ge Ge Ge Ge Ge Ge Ge Ge Ge Ge Ge Ge Ge H H Ge Ge Ge Ge Ge Ge Ge Ge Ge Ge Ge Ge Ge Ge Ge Ge H H Te Te Te Te Te Te Te Te Te Te Te Te Te Te Te Te Te Te Te Te Te Te Te Te Te Te Te Te Te Te Te Te Te Te Te Te Te Te Te Te Te Te Te Te Te Te Te Te Te Te Te Te Te Te Te Te Te Te Te Te Te Te Te Te Te Te Te Te Te Te Te Te", "substrate_atoms": 108, "positions_from_the_learned_potential_A": [[-8.0, 10.01, 7.83], [-8.0, 8.01, 9.21], [-6.0, 8.01, 10.62], [-6.0, 10.01, 12.04], [-8.0, 10.0, 13.45], [-8.0, 12.0, 14.87], [-6.0, 12.0, 16.28], [-6.0, 10.0, 17.7], [-8.0, 10.0, 19.11], [-8.0, 8.0, 20.53], [-6.0, 8.0, 21.94], [-6.0, 10.0, 23.36], [-8.01, 10.01, 24.7], [-8.03, 8.07, 26.12], [-6.06, 8.05, 27.54], [-5.51, 9.93, 29.14], [-6.81, 10.02, 6.89], [-9.19, 10.01, 6.89], [-8.0, 14.01, 7.83], [-8.0, 12.01, 9.21], [-6.0, 12.01, 10.62], [-10.0, 10.01, 12.04], [-8.0, 14.0, 13.45], [-12.0, 12.0, 14.87], [-10.0, 12.0, 16.28], [-10.0, 10.0, 17.7], [-8.0, 14.0, 19.11], [-8.0, 12.0, 20.53], [-6.0, 12.0, 21.94], [-10.0, 10.0, 23.36], [-8.0, 14.02, 24.82], [-7.98, 11.93, 26.16], [-5.99, 11.87, 27.6], [-6.53, 13.93, 28.82], [-6.81, 14.02, 6.89], [-9.19, 14.01, 6.89], [-4.0, 6.01, 7.83], [-4.0, 4.01, 9.21], [-2.0, 4.01, 10.62], [-2.0, 6.01, 12.04], [-4.0, 6.0, 13.45], [-4.0, 8.0, 14.87], [-2.0, 8.0, 16.28], [-2.0, 6.0, 17.7], [-4.0, 6.0, 19.11], [-4.0, 4.0, 20.53], [-2.0, 4.0, 21.94], [-2.0, 6.0, 23.36], [-4.0, 5.97, 24.75], [-4.04, 4.05, 26.27], [-2.01, 3.94, 27.69], [-1.32, 5.92, 29.01], [-2.81, 6.02, 6.89], [-5.19, 6.01, 6.89], [-4.0, 10.01, 7.83], [-4.0, 8.01, 9.21], [-2.0, 8.01, 10.62], [-6.0, 6.01, 12.04], [-4.0, 10.0, 13.45], [-4.0, 12.0, 14.87], [-6.0, 8.0, 16.28], [-6.0, 6.0, 17.7], [-4.0, 10.0, 19.11], [-4.0, 8.0, 20.53], [-2.0, 8.0, 21.94], [-6.0, 6.0, 23.36], [-4.0, 9.97, 24.81], [-3.99, 7.9, 26.23], [-2.03, 8.01, 27.79], [-2.91, 10.11, 28.84], [-2.81, 10.02, 6.89], [-5.19, 10.01, 6.89], [0.01, 2.01, 7.83], [0.0, 0.01, 9.21], [-10.0, 12.01, 10.62], [2.0, 2.0, 12.04], [-0.0, 2.0, 13.45], [-0.0, 4.0, 14.87], [2.0, 4.0, 16.28], [2.0, 2.0, 17.7], [0.0, 2.0, 19.11], [0.0, 0.0, 20.53], [-10.0, 12.0, 21.94], [-10.0, 14.0, 23.36], [0.0, 2.03, 24.73], [-0.02, 0.11, 26.19], [-9.98, 12.0, 27.56], [-9.16, 13.93, 28.95], [1.19, 2.02, 6.89], [-1.19, 2.01, 6.89], [0.01, 6.01, 7.83], [0.0, 4.01, 9.21], [2.0, 4.01, 10.62], [-2.0, 2.0, 12.04], [0.0, 6.0, 13.45], [-0.0, 8.0, 14.87], [-2.0, 4.0, 16.28], [-2.0, 2.0, 17.7], [0.0, 6.0, 19.11], [0.0, 4.0, 20.53], [2.0, 4.0, 21.94], [2.0, 6.0, 23.36], [-0.0, 5.99, 24.85], [0.03, 3.91, 26.27], [2.06, 3.96, 27.73], [1.26, 5.96, 29.07], [1.19, 6.02, 6.89], [-1.19, 6.01, 6.89], [-3.68, 7.15, 54.55], [-1.03, 7.26, 53.54], [-4.96, 5.91, 52.4], [-1.94, 5.98, 50.24], [-2.3, 9.11, 49.15], [-3.24, 4.73, 48.07], [-3.41, 7.54, 46.03], [-0.8, 7.61, 44.95], [-4.74, 6.23, 43.87], [-1.91, 6.04, 41.83], [-2.3, 9.11, 40.76], [-3.24, 4.73, 39.68], [-3.41, 7.54, 37.64], [-0.8, 7.61, 36.56], [-4.71, 6.27, 35.37], [-1.21, 6.22, 33.98], [-1.96, 8.89, 32.59], [-2.44, 5.28, 31.33], [-6.68, 10.15, 54.55], [-4.03, 10.26, 53.54], [-7.97, 8.92, 52.4], [-4.94, 8.98, 50.24], [-5.3, 12.11, 49.15], [-6.24, 7.73, 48.07], [-6.41, 10.54, 46.03], [-3.8, 10.61, 44.95], [-7.74, 9.23, 43.87], [-4.91, 9.04, 41.83], [-5.3, 12.11, 40.76], [-6.24, 7.73, 39.68], [-6.41, 10.54, 37.64], [-3.8, 10.61, 36.56], [-7.63, 9.27, 35.37], [-4.62, 9.03, 33.5], [-4.81, 11.8, 32.24], [-5.92, 7.31, 31.0], [-9.68, 13.15, 54.55], [-7.03, 13.26, 53.54], [-10.97, 11.92, 52.4], [-7.94, 11.98, 50.24], [-8.3, 15.11, 49.15], [-9.24, 10.73, 48.07], [-9.42, 13.54, 46.03], [-6.8, 13.61, 44.95], [-10.74, 12.23, 43.87], [-7.91, 12.04, 41.83], [-8.3, 15.11, 40.76], [-9.24, 10.73, 39.68], [-9.42, 13.54, 37.64], [-6.8, 13.61, 36.56], [-10.66, 12.25, 35.41], [-7.46, 12.18, 33.32], [-7.44, 14.87, 32.31], [-8.85, 10.42, 30.81], [-0.68, 4.15, 54.55], [1.97, 4.26, 53.54], [-1.96, 2.91, 52.4], [1.06, 2.98, 50.24], [0.7, 6.11, 49.15], [-0.24, 1.73, 48.07], [-0.41, 4.54, 46.03], [2.2, 4.61, 44.95], [-1.74, 3.23, 43.87], [1.09, 3.04, 41.83], [0.7, 6.11, 40.76], [-0.24, 1.73, 39.68], [-0.41, 4.54, 37.64], [2.2, 4.61, 36.56], [-1.68, 3.26, 35.45], [1.66, 3.33, 32.95], [-2.33, 2.34, 31.68], [0.93, 1.8, 30.73]], "relaxed_positions_A": [[-8.0, 10.01, 7.83], [-8.0, 8.01, 9.21], [-6.0, 8.01, 10.62], [-6.0, 10.01, 12.04], [-8.0, 10.0, 13.45], [-8.0, 12.0, 14.87], [-6.0, 12.0, 16.28], [-6.0, 10.0, 17.7], [-8.0, 10.0, 19.11], [-8.0, 8.0, 20.53], [-6.0, 8.0, 21.94], [-6.0, 10.0, 23.36], [-8.01, 10.01, 24.69], [-8.03, 8.08, 26.13], [-6.05, 8.04, 27.53], [-5.38, 9.93, 29.08], [-6.81, 10.02, 6.89], [-9.19, 10.01, 6.89], [-8.0, 14.01, 7.83], [-8.0, 12.01, 9.21], [-6.0, 12.01, 10.62], [-10.0, 10.01, 12.04], [-8.0, 14.0, 13.45], [-12.0, 12.0, 14.87], [-10.0, 12.0, 16.28], [-10.0, 10.0, 17.7], [-8.0, 14.0, 19.11], [-8.0, 12.0, 20.53], [-6.0, 12.0, 21.94], [-10.0, 10.0, 23.36], [-8.0, 14.02, 24.82], [-7.98, 11.92, 26.15], [-5.99, 11.87, 27.6], [-6.53, 13.96, 28.77], [-6.81, 14.02, 6.89], [-9.19, 14.01, 6.89], [-4.0, 6.01, 7.83], [-4.0, 4.01, 9.21], [-2.0, 4.01, 10.62], [-2.0, 6.01, 12.04], [-4.0, 6.0, 13.45], [-4.0, 8.0, 14.87], [-2.0, 8.0, 16.28], [-2.0, 6.0, 17.7], [-4.0, 6.0, 19.11], [-4.0, 4.0, 20.53], [-2.0, 4.0, 21.94], [-2.0, 6.0, 23.36], [-4.0, 5.99, 24.75], [-4.03, 4.06, 26.23], [-2.0, 3.94, 27.62], [-1.3, 5.91, 28.94], [-2.81, 6.02, 6.89], [-5.19, 6.01, 6.89], [-4.0, 10.01, 7.83], [-4.0, 8.01, 9.21], [-2.0, 8.01, 10.62], [-6.0, 6.01, 12.04], [-4.0, 10.0, 13.45], [-4.0, 12.0, 14.87], [-6.0, 8.0, 16.28], [-6.0, 6.0, 17.7], [-4.0, 10.0, 19.11], [-4.0, 8.0, 20.53], [-2.0, 8.0, 21.94], [-6.0, 6.0, 23.36], [-3.99, 9.99, 24.81], [-3.98, 7.94, 26.22], [-2.0, 8.01, 27.75], [-2.82, 10.1, 28.84], [-2.81, 10.02, 6.89], [-5.19, 10.01, 6.89], [0.01, 2.01, 7.83], [0.0, 0.01, 9.21], [-10.0, 12.01, 10.62], [2.0, 2.0, 12.04], [0.0, 2.0, 13.45], [0.0, 4.0, 14.87], [2.0, 4.0, 16.28], [2.0, 2.0, 17.7], [0.0, 2.0, 19.11], [0.0, 0.0, 20.53], [-10.0, 12.0, 21.94], [-10.0, 14.0, 23.36], [0.01, 2.02, 24.71], [-0.0, 0.11, 26.18], [-9.98, 12.04, 27.55], [-9.14, 13.95, 28.95], [1.19, 2.02, 6.89], [-1.19, 2.01, 6.89], [0.01, 6.01, 7.83], [0.0, 4.01, 9.21], [2.0, 4.01, 10.62], [-2.0, 2.0, 12.04], [0.0, 6.0, 13.45], [0.0, 8.0, 14.87], [-2.0, 4.0, 16.28], [-2.0, 2.0, 17.7], [0.0, 6.0, 19.11], [0.0, 4.0, 20.53], [2.0, 4.0, 21.94], [2.0, 6.0, 23.36], [-0.0, 5.99, 24.84], [0.04, 3.91, 26.24], [2.06, 3.96, 27.71], [1.26, 5.98, 28.98], [1.19, 6.02, 6.89], [-1.19, 6.01, 6.89], [-3.67, 7.17, 54.53], [-1.01, 7.27, 53.52], [-4.95, 5.93, 52.37], [-1.93, 5.99, 50.21], [-2.29, 9.12, 49.12], [-3.23, 4.75, 48.04], [-3.4, 7.55, 46.0], [-0.78, 7.62, 44.93], [-4.73, 6.25, 43.85], [-1.9, 6.05, 41.81], [-2.29, 9.12, 40.73], [-3.23, 4.75, 39.65], [-3.4, 7.55, 37.61], [-0.78, 7.62, 36.54], [-4.71, 6.31, 35.37], [-1.25, 6.28, 34.0], [-2.01, 8.87, 32.63], [-2.43, 5.33, 31.27], [-6.67, 10.17, 54.53], [-4.02, 10.27, 53.52], [-7.95, 8.93, 52.37], [-4.93, 8.99, 50.21], [-5.29, 12.12, 49.12], [-6.23, 7.75, 48.04], [-6.4, 10.55, 46.0], [-3.79, 10.62, 44.93], [-7.73, 9.25, 43.85], [-4.9, 9.05, 41.81], [-5.29, 12.12, 40.73], [-6.23, 7.75, 39.65], [-6.4, 10.55, 37.61], [-3.79, 10.62, 36.54], [-7.65, 9.27, 35.39], [-4.7, 9.02, 33.53], [-4.86, 11.72, 32.1], [-5.9, 7.32, 31.0], [-9.67, 13.17, 54.53], [-7.02, 13.27, 53.52], [-10.95, 11.93, 52.37], [-7.93, 12.0, 50.21], [-8.29, 15.12, 49.12], [-9.23, 10.75, 48.04], [-9.4, 13.55, 46.0], [-6.79, 13.62, 44.93], [-10.73, 12.25, 43.85], [-7.9, 12.05, 41.81], [-8.29, 15.12, 40.73], [-9.23, 10.75, 39.65], [-9.4, 13.55, 37.61], [-6.79, 13.62, 36.54], [-10.62, 12.25, 35.4], [-7.43, 12.15, 33.31], [-7.57, 14.83, 32.31], [-8.92, 10.36, 30.79], [-0.67, 4.16, 54.53], [1.99, 4.27, 53.52], [-1.95, 2.93, 52.37], [1.07, 2.99, 50.21], [0.72, 6.12, 49.12], [-0.23, 1.75, 48.04], [-0.4, 4.55, 46.0], [2.22, 4.62, 44.93], [-1.73, 3.25, 43.85], [1.1, 3.05, 41.81], [0.72, 6.12, 40.73], [-0.23, 1.75, 39.65], [-0.4, 4.55, 37.61], [2.22, 4.62, 36.54], [-1.65, 3.29, 35.47], [1.62, 3.27, 32.93], [-2.34, 2.46, 31.54], [0.91, 1.77, 30.7]], "largest_force_eV_per_A": 0.064}, "notes_on_the_results": {"warnings": ["The joined cell has rearranged, moving an atom of Te in Te by 1.3 Å, and another search could end elsewhere."]}, "run_times": ["structure search with the learned potential PET-MAD and D3 (180 atoms): 309 s on 16 vCPUs (AMD EPYC).", "r²SCAN+rVV10 potentials and edges of a bulk crystal in our DFT code, 2 runs (2 to 3 atoms): 3 to 4 s each on 16 vCPUs (AMD EPYC).", "HSE06 band edges of a bulk crystal in our DFT code, 2 runs (2 to 3 atoms): 4 to 7 s each on 16 vCPUs (AMD EPYC).", "r²SCAN+rVV10 relaxation of a slab in our DFT code (180 atoms): 913 s on 60 vCPUs (Intel Xeon).", "r²SCAN+rVV10 single point of a slab in our DFT code (180 atoms): 363 s on 60 vCPUs (Intel Xeon).", "r²SCAN+rVV10 relaxation of a slab in our DFT code, 2 runs (72 to 108 atoms): 170 to 279 s each on 16 vCPUs (AMD EPYC, Intel Xeon).", "r²SCAN+rVV10 single point of a slab in our DFT code, 2 runs (72 to 108 atoms): 61 to 109 s each on 16 vCPUs (AMD EPYC)."]}